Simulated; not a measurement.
{"formula": "BaCuF5", "space_group": "C2/m", "property": "band gap", "method": {"name": "HSE06, without phonons or spin–orbit coupling", "program": "dft", "known_error": "In our tests on 44 magnetic insulators of 3d metals, HSE06 missed the measured gap, mostly an edge of absorption, by 0.7 eV on average, and was usually too wide."}, "notes": ["Whether the gap is direct is judged in the zone of the magnetic cell, which is twice as large as the crystal's primitive cell and folds its bands.", "Excitations within a partly filled d shell can absorb light far below this gap.", "The remaining notes are on the crystal's structure and ground state.", "r²SCAN can choose the wrong magnetic order, or give one to a crystal that really has none."], "values": {"band_gap_eV": 3.26, "gap_type": "indirect", "least_direct_gap_eV": 3.32}, "structure": {"cell": {"a": 8.918, "b": 3.942, "c": 5.884, "beta": 113.29}, "sites": [["Ba", "2a", 0, 0, 0], ["Cu", "2d", 0, 0.5, 0.5], ["F", "2c", 0, 0, 0.5], ["F", "4i", 0.3372, 0, 0.1781], ["F", "4i", 0.3609, 0, 0.6664]], "relaxed_in": "r²SCAN", "starting_structure": "a guess, made by putting other elements into another crystal's structure, and relaxing or resizing it with learned potentials"}, "ground_state": {"method": "r²SCAN", "program": "dft", "energy_above_hull_meV_per_atom": 25, "band_gap_eV": 1.08, "magnetic_order": "antiferromagnetic"}, "notes_on_the_results": {"notes": ["The remaining notes are on the crystal's structure and ground state.", "The crystal's relaxation began in space group C2/c with 14 atoms in the primitive cell, and ended within 0.03 Å of the higher symmetry of space group C2/m."]}, "run_times": {"this_property": ["HSE06 single point with band energies (14 atoms, 45 k-points, bands at 10 k-points, spin-polarised): 31 s on 16 vCPUs (AMD EPYC)."]}}